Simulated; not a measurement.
{"series": "Adsorption of HNMe2 on AlN(0001)", "what_changes": "how the surface is ended", "about": "These values are gathered from the members' own records, and the series may have further members that aren't given here. A pair of members is compared in the methods that have both. The methods disagree on it if two put it in opposite orders, each by more than any stated margin, and it's otherwise too close to tell if one is within that margin. Signs are counted likewise. A percentage is null where the mean size is within the margin. Agreement between methods doesn't show that they're right.", "quantities": [{"quantity": "adsorption energy, in eV", "methods_and_checks": ["Plane-wave PAW DFT, with one adsorbate in a periodic slab's cell. A learned potential proposed the poses, r²SCAN+rVV10 relaxed the best, and the other functionals took its lowest structure, which they relaxed again on metals and left as it was elsewhere, so another form may be lower in them. Each value is for the lowest structure found in which the adsorbate stays whole, counted from the clean slab and the free adsorbate, and is negative for binding. A member that reacted in every start, or in effect in its lowest structure, is missing. Reactions weren't searched for and no barrier was calculated, so a member with no remark on a lower product may be only metastable too. Members can also differ in their cell, as each one's coverage shows, and unlike surfaces in their slab's thickness and in how fully they're ended."], "members": [{"member": "AlN(0001), with three F for every four top Al atoms", "note": "1.0 per nm²; N bonded to the surface's Al at 2.00 Å, hydrogen-bonded, with 6 Al–F bonds of the slab opened; its class is unchecked against measurements", "r²SCAN+rVV10": -2.65, "rev-vdW-DF2": -2.28, "RPBE-D3": -2.4, "HSE06-D3": -2.69, "ωB97M-V": -2.51}, {"member": "AlN(0001), with NH₂ on three in four of the top Al atoms and NH₃ on the rest", "note": "1.0 per nm²; hydrogen-bonded; its class is unchecked against measurements", "r²SCAN+rVV10": -0.48, "rev-vdW-DF2": -0.43, "RPBE-D3": -0.43, "HSE06-D3": -0.45, "ωB97M-V": -0.49}, {"member": "AlN(0001), with OH on three in four of the top Al atoms and H₂O on the rest", "note": "1.0 per nm²; hydrogen-bonded; counted from a metastable form of the clean slab; the search also met a lower product of a reaction, at -1.14 eV in r²SCAN+rVV10; its class is unchecked against measurements", "r²SCAN+rVV10": -0.64, "rev-vdW-DF2": -0.63, "RPBE-D3": -0.6, "HSE06-D3": -0.64, "ωB97M-V": -0.57}], "agreement": {"margin": 0.05, "all methods": {"on_each_member's_sign": {"agree": 3, "disagree": 0}, "on_each_pair's_order": {"agree": 3, "disagree": 0}}, "rev-vdW-DF2 against r²SCAN+rVV10": {"on_each_member's_sign": {"agree": 3, "disagree": 0}, "on_each_pair's_order": {"agree": 3, "disagree": 0}, "mean_difference": 0.143, "mean_absolute_difference_as_percent_of_the_mean_size": 11.4, "mean_absolute_difference_in_changes_between_members_as_percent_of_their_mean_size": 16.6}, "RPBE-D3 against r²SCAN+rVV10": {"on_each_member's_sign": {"agree": 3, "disagree": 0}, "on_each_pair's_order": {"agree": 3, "disagree": 0}, "mean_difference": 0.113, "mean_absolute_difference_as_percent_of_the_mean_size": 9.0, "mean_absolute_difference_in_changes_between_members_as_percent_of_their_mean_size": 9.7}, "HSE06-D3 against r²SCAN+rVV10": {"on_each_member's_sign": {"agree": 3, "disagree": 0}, "on_each_pair's_order": {"agree": 3, "disagree": 0}, "mean_difference": -0.00333, "mean_absolute_difference_as_percent_of_the_mean_size": 1.9, "mean_absolute_difference_in_changes_between_members_as_percent_of_their_mean_size": 3.2}, "ωB97M-V against r²SCAN+rVV10": {"on_each_member's_sign": {"agree": 3, "disagree": 0}, "on_each_pair's_order": {"agree": 3, "disagree": 0}, "mean_difference": 0.0667, "mean_absolute_difference_as_percent_of_the_mean_size": 5.8, "mean_absolute_difference_in_changes_between_members_as_percent_of_their_mean_size": 6.9}}}]}